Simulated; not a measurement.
{"property": "nucleation of a metal on a surface: a small cluster, flat against heaped", "metal": "In", "atoms": 5, "substrate": "α-cristobalite SiO₂(101) with 2.4 OSiMe₃ and 2.4 OH per nm²", "series": ["In clusters on α-cristobalite SiO₂(101) with 2.4 OSiMe₃ and 2.4 OH per nm², by the number of atoms", "Clusters of 5 atoms on α-cristobalite SiO₂(101) with 2.4 OSiMe₃ and 2.4 OH per nm², by the metal", "Clusters of 5 In atoms, by the substrate"], "slab": "The slab was cut from the bulk crystal, with two sheets of tetrahedra. Its lowest layers are held at the bulk's places, and their cut bonds are capped with H. Its top was annealed with the learned potential PET-MAD-S 1.6, and r²SCAN+rVV10 then chose among several forms. SiMe₃ took the place of H in half of the silanols. Its cell has 160 atoms. The groups are crowded, and this is one of several ways to place them.", "method": "Plane-wave PAW DFT, with a dipole correction, a 2×2 k-mesh and 0.03 eV of Gaussian smearing, from which the energies are extrapolated to none. r²SCAN+rVV10 (cutoff 570 eV) chose the structures. PBEsol (510 eV) and rev-vdW-DF2 (510 eV) relaxed those again wherever they give a value, with no wider search. All are on r²SCAN+rVV10's lattice. In the DFT code each final energy had a search for lower electronic states with collinear spins, which doesn't try every magnetic order. There is no spin–orbit, zero-point or thermal term, and no vibrations were calculated. The free atom is in each method's lowest state, which needn't be the real atom's.", "search": "The learned potentials PET-MAD-S v1.6.0 and PET-OMat-S v1.0.0 (with D3) and a third one relaxed 590 random, grown and altered starts, some of them as deep as the lone adatom, and any that split or came within 4.3 Å of its periodic image was dropped. r²SCAN+rVV10 at 450 eV on a 1×1 k-mesh shifted off Γ began to relax 38 of their low structures, and went on with 9, of which 4 had the full settings. A potential also chose some of the relaxations' steps, but every structure here ends on DFT's own forces (at most 0.06 eV/Å, or 0.08 in the other relaxed methods).", "definitions": "A cluster is heaped if an atom sits on top of others, or stands over 1.2 Å above one and clearly further from the slab, so an upright one counts. Any other is called flat, and can be tilted, puckered or even three-dimensional. Either may be a saddle. One under which a bond of the slab has parted counts apart, as reacted. Reactions, alloying and defects weren't searched for. But for their difference, the energies are of the lower of flat and heaped, and a positive binding is a gain.", "known_errors": "This method missed our own marks against measurements. In r²SCAN+rVV10, dimers' binding on metals had a median error of 47% (0.09 eV; always guessing the measured median gives 34%), too strong in 6 of 14, with the right sign in 10 of 11 changes over 0.1 eV. Lone atoms' binding, nearly all on metals, had a median error of 26% (0.53 eV; always guessing the measured median gives 15%), too strong in 21 of 26, with the right sign in 48 of 62 changes over 0.1 eV. Whether the flat cluster of six is the lower gave the observed wetting in 50 of 59 pairs, and wrongly said 'wets' in 9 and 'does not wet' in 0, while guessing that metals alone are wetted gets 50. No nitride, silica or passivated face was among these. A search of twice the effort from another seed, on 25 random pairs of this sort, ended over 0.1 eV lower for 8 of 129 structures and as much higher for 1 (by at most 1.2 eV, or 11% of that one's binding against free atoms). It found 6 forms that the first hadn't, and missed 3. With a denser mesh (and a metal one layer thicker) or a wider sheet, the binding per atom of 12 clusters of four against free atoms moved by at most 0.09 eV (2%). Heaped less flat moved by at most 0.11 eV (10% of its mean size), but for one case whose new search missed the lowest heap, by 2.0 eV.", "doubts": ["Some of these results are doubtful; see the notes after them."], "note": "Its heaped form reaches 4.1 Å deeper than the flat one, into the surface or a hollow of it, and so isn't a mound on top.", "energies_eV": {"heaped less flat, for the whole cluster (positive if flat is lower)": {"r²SCAN+rVV10": -0.41, "PBEsol": -0.06}, "binding per atom, against lone adatoms": {"r²SCAN+rVV10": 0.91, "PBEsol": 1.05, "rev-vdW-DF2": 0.91}, "binding of the last atom, against a lone adatom": {"r²SCAN+rVV10": 1.43, "PBEsol": 1.54, "rev-vdW-DF2": 1.34}, "binding per atom, against free atoms": {"r²SCAN+rVV10": 1.57, "PBEsol": 1.56, "rev-vdW-DF2": 1.46}, "binding against two clusters, of 3 and 2 atoms": {"r²SCAN+rVV10": 2.11, "PBEsol": 2.53, "rev-vdW-DF2": 2.06}}, "agreement_on_the_sign": {"heaped less flat, for the whole cluster (positive if flat is lower)": "all 2 methods agree", "binding per atom, against lone adatoms": "all 3 methods agree"}, "changes_of_form": ["In rev-vdW-DF2 the flat cluster became heaped.", "Of the flat structures that r²SCAN+rVV10 followed, 10 became heaped. So the one that is given may be barely stable, or a saddle."], "reacted_over_the_lowest_intact_in_r²SCAN+rVV10_eV": -0.16, "structures_in_r²SCAN+rVV10": {"surface_cell_ang": [[12.86, 0.0], [-2.05, 12.69]], "flat": {"shape": "planar", "raised_atoms": 0, "distances_between_neighbours_ang": [2.8, 2.82, 2.85, 2.86, 2.98, 3.14, 3.55], "each_atom's_nearest_in_the_slab_ang": ["H 3.35", "H 3.12", "H 3.64", "H 3.34", "H 2.98, H 3.41"], "heights_over_the_clean_slab's_highest_atom_but_H_ang": [2.55, 2.83, 2.94, 2.69, 2.64], "largest_move_of_a_slab_atom_but_H_ang": 0.17, "bader_charge_e": 0.12, "atoms'_Hirshfeld_moments_muB": [0.2, 0.3, 0.4, 0.0, 0.1], "moment_of_the_cell_muB": 1.0, "highest_filled_and_lowest_empty_level_on_the_mesh_from_the_vacuum_eV": [-4.33, -3.73], "binding_within_the_cluster_lifted_off_and_frozen_eV": 6.99, "binding_of_that_frozen_cluster_to_the_slab_eV": 0.46, "distance_to_its_periodic_image_ang": 7.3, "atoms_from_its_middle_ang": ["In -2.31 -0.75 -0.18", "In -1.90 2.06 0.10", "In 0.73 1.04 0.21", "In 0.29 -1.77 -0.04", "In 3.20 -0.59 -0.09"], "nearest_slab_atoms_ang": ["H 3.74 0.74 -2.69", "H -1.17 2.34 -2.93", "H 1.31 -3.20 -2.88", "H -3.41 -2.63 -2.72", "H -4.85 -2.26 -1.77", "H 3.43 2.29 -1.88"]}, "heaped": {"shape": "planar", "raised_atoms": 3, "distances_between_neighbours_ang": [2.84, 2.86, 2.88, 2.9, 2.96, 3.59], "each_atom's_nearest_in_the_slab_ang": ["H 2.83, H 2.98, H 3.20, O 3.25", "O 2.53, H 2.60", "H 2.81, H 3.05, H 3.11, H 3.21", "H 3.15, H 3.47", "H 4.30"], "heights_over_the_clean_slab's_highest_atom_but_H_ang": [-1.25, -1.53, 0.17, 1.52, 2.88], "largest_move_of_a_slab_atom_but_H_ang": 2.87, "bader_charge_e": 0.32, "atoms'_Hirshfeld_moments_muB": [0.1, 0.0, 0.2, 0.3, 0.3], "moment_of_the_cell_muB": 1.0, "highest_filled_and_lowest_empty_level_on_the_mesh_from_the_vacuum_eV": [-4.07, -3.55], "binding_within_the_cluster_lifted_off_and_frozen_eV": 6.68, "binding_of_that_frozen_cluster_to_the_slab_eV": 1.18, "distance_to_its_periodic_image_ang": 8.5, "atoms_from_its_middle_ang": ["In -1.54 0.66 -1.61", "In 2.94 -1.38 -1.89", "In 0.87 -0.11 -0.19", "In -2.32 0.85 1.16", "In 0.05 -0.01 2.53"], "nearest_slab_atoms_ang": ["O 1.68 -0.14 -3.69", "H 4.63 -2.75 -3.30", "H 1.98 2.46 -0.40", "H -0.89 3.40 -1.35", "H 0.94 0.30 -3.22", "H 3.85 1.06 -0.35", "H -0.74 -2.56 -1.23", "H 2.11 -4.37 -1.42", "H -2.96 -1.88 -0.28", "O -2.25 3.06 -3.68", "O 5.23 0.74 -3.06", "H -4.82 1.10 -2.18", "H 0.02 -2.78 -2.81"]}, "reacted": {"shape": "planar", "distances_between_neighbours_ang": [2.88, 3.07, 3.16, 3.28, 3.47, 3.69], "each_atom's_nearest_in_the_slab_ang": ["H 2.23, O 2.36", "H 2.18", "H 2.75, H 3.11, H 3.14", "O 2.56, H 2.71, H 2.87, H 2.93", "H 2.00, O 2.19"], "heights_over_the_clean_slab's_highest_atom_but_H_ang": [-1.74, 1.07, 0.22, -1.16, -1.93], "slab_bonds_parted": {"H–O": 1}, "largest_move_of_a_slab_atom_but_H_ang": 3.19, "bader_charge_e": 1.65, "atoms'_Hirshfeld_moments_muB": [0.0, 0.3, 0.3, 0.0, 0.2], "moment_of_the_cell_muB": 1.0, "highest_filled_and_lowest_empty_level_on_the_mesh_from_the_vacuum_eV": [-3.47, -2.77], "distance_to_its_periodic_image_ang": 8.1, "atoms_from_its_middle_ang": ["In 3.19 -2.11 -1.03", "In 0.97 -1.21 1.78", "In -1.39 0.57 0.93", "In -3.20 2.76 -0.45", "In 0.44 0.00 -1.22"], "nearest_slab_atoms_ang": ["H 1.96 -0.53 -0.04", "O 1.66 -1.19 -2.59", "H -1.42 1.48 -2.04", "O -2.08 1.96 -2.61", "H -0.29 2.99 0.23", "H -4.43 0.45 -1.64", "O 5.35 -0.44 -2.03", "H -4.44 0.16 0.12", "H 2.64 -5.04 -1.31", "H 2.23 -4.61 0.35", "H 4.30 -0.11 0.93", "O 1.75 2.71 -2.00", "H -2.65 -2.12 -0.10", "H -5.21 4.74 -1.96", "H -0.37 -3.31 -0.37", "H 6.40 -2.79 -0.57", "H -0.37 4.46 -0.75", "C -4.95 -0.06 -0.82", "H 5.64 -1.25 1.06", "O 2.52 -3.12 -4.15", "H -6.31 2.62 -1.70", "O -1.20 0.03 -4.17", "H 2.05 1.98 1.34"]}}, "lone_adatom": {"binding_against_the_free_atom_eV": {"r²SCAN+rVV10": 0.67, "PBEsol": 0.52, "rev-vdW-DF2": 0.56}, "in_r²SCAN+rVV10": {"each_atom's_nearest_in_the_slab_ang": ["H 2.57, O 2.63"], "heights_over_the_clean_slab's_highest_atom_but_H_ang": [-1.45], "largest_move_of_a_slab_atom_but_H_ang": 0.52, "bader_charge_e": 0.23, "atoms'_Hirshfeld_moments_muB": [0.6], "moment_of_the_cell_muB": 1.0, "highest_filled_and_lowest_empty_level_on_the_mesh_from_the_vacuum_eV": [-2.75, -1.45]}}, "free_atom's_unpaired_electrons": {"r²SCAN+rVV10": 1.0, "PBEsol": 1.0, "rev-vdW-DF2": 1.0, "HSE06+D3(BJ)": 1.0}, "clean_slab_in_r²SCAN+rVV10": {"band_edges_from_the_vacuum_on_a_2x2_mesh_through_Gamma_eV": [-6.86, -0.93]}, "other_runs": "Those of the lone adatom, the clean slab and the other references are in this pair's record of two atoms, and each smaller cluster's in its own.", "notes_on_the_results": {"doubts": ["The lone adatom lies 1.4 Å below the slab's highest atom but H, and so in the surface or a hollow of it.", "Under the heaped cluster of 4, a slab atom over 4.5 Å away moved by 0.6 Å, so its energy may include a change of the surface itself.", "An atom of the heaped cluster of 4 lies 1.3 Å below the slab's highest atom but H, and so in the surface or a hollow of it.", "Under the heaped cluster, a slab atom over 4.5 Å away moved by 2.7 Å, so its energy may include a change of the surface itself.", "An atom of the heaped cluster lies 1.5 Å below the slab's highest atom but H, and so in the surface or a hollow of it.", "In r²SCAN+rVV10 the lone adatom has sunk into the surface, while 3 of the 5 atoms of the cluster that the energies use lie over 1.5 Å higher. So its bindings against lone adatoms include the cost of bringing those up, and don't say how atoms bind when they meet on top of the surface.", "With 5 In a reacted structure lies lower in r²SCAN+rVV10, so the intact ones that the energies use are only metastable."]}, "run_times": ["relaxations with a learned potential, and not DFT, 5 runs (165 atoms): 1 to 30 s each on one shared H100.", "search for a cluster's structures on the learned potential PET-MAD-S v1.6.0 (165 atoms): 1,304 s on 8 vCPUs (AMD EPYC).", "search for a cluster's structures on the learned potential PET-OMat-S v1.0.0 (165 atoms): 2,435 s on 8 vCPUs (AMD EPYC).", "r²SCAN+rVV10 points of a first look at a cluster, in the DFT code, 3 runs (165 atoms): 13 s each on one H100.", "r²SCAN+rVV10 points of a first look at a cluster (first steps chosen on PET-MAD-S v1.6.0, corrected to them), in the DFT code, 13 runs (165 atoms): 21 to 34 s each on one H100.", "r²SCAN+rVV10 points of a first look at a cluster (first steps chosen on PET-OMat-S v1.0.0, corrected to them), in the DFT code, 20 runs (165 atoms): 20 to 30 s each on one H100.", "r²SCAN+rVV10 points that relax a cluster (first steps chosen on PET-MAD-S v1.6.0, corrected to them), in the DFT code, 4 runs (165 atoms): 20 to 50 s each on one H100.", "r²SCAN+rVV10 points that relax a cluster, in the DFT code, 3 runs (165 atoms): 15 to 16 s each on one H100.", "r²SCAN+rVV10 points that relax a cluster (first steps chosen on PET-OMat-S v1.0.0, corrected to them), in the DFT code, 2 runs (165 atoms): 64 to 68 s each on one H100.", "r²SCAN+rVV10 points that relax a cluster, with the search for lower states, in the DFT code (165 atoms): 25 s on one H100.", "r²SCAN+rVV10 points that relax a cluster, with the search for lower states (first steps chosen on PET-MAD-S v1.6.0, corrected to them), in the DFT code, 2 runs (165 atoms): 54 to 153 s each on one H100.", "search for a cluster's structures at the lone adatom's depth, on the learned potential PET-MAD-S v1.6.0, 2 runs (165 atoms): 745 to 1,070 s each on 16 vCPUs (AMD EPYC).", "search for a cluster's structures at the lone adatom's depth, on the learned potential PET-OMat-S v1.0.0, 2 runs (165 atoms): 592 to 716 s each on 16 vCPUs (AMD EPYC, Intel Xeon).", "r²SCAN+rVV10 points that relax a cluster, with the search for lower states (first steps chosen on PET-OMat-S v1.0.0, corrected to them), in the DFT code (165 atoms): 57 s on one H100.", "PBEsol points that relax a cluster, with the search for lower states, in the DFT code (165 atoms): 31 s on one H100.", "rev-vdW-DF2 points that relax a cluster, with the search for lower states, in the DFT code (165 atoms): 60 s on one H100.", "r²SCAN+rVV10 single points of a cluster lifted off its slab, with the search for lower states, in the DFT code, 2 runs (5 atoms): 10 to 16 s each on one H100.", "PBEsol points that relax a cluster, with the search for lower states (first steps chosen on PET-MAD-S v1.6.0, corrected to them), in the DFT code (165 atoms): 67 s on one H100.", "rev-vdW-DF2 points that relax a cluster, with the search for lower states (first steps chosen on PET-MAD-S v1.6.0, corrected to them), in the DFT code (165 atoms): 47 s on one H100."]}